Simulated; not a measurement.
{"series": "Tensile strength of grain boundaries of W (bcc) with O", "what_changes": "the boundary, and with it the coverage", "about": "These values are gathered from the members' own records, and the series may have further members that aren't given here. A pair of members is compared in the methods that have both. The methods disagree on it if two put it in opposite orders, each by more than any stated margin, and it's otherwise too close to tell if one is within that margin. Signs are counted likewise. A percentage is null where the mean size is within the margin. Agreement between methods doesn't show that they're right.", "quantities": [{"quantity": "the ideal tensile strength, in GPa", "methods_and_checks": ["Plane-wave PAW DFT in VASP 6.6.1 (our patched build, which its runs name), at 0 K, without vibrations or spin–orbit coupling. A periodic bicrystal is stretched along its boundaries' normal, with its width held at the bulk's and no shear strain, and its atoms are relaxed at each step. The strength is the highest normal stress on that path. r²SCAN, PBEsol and RPBE each have a path of their own, on their own lattice and with their own random shaking. The cell is too small for a crack or a dislocation to start locally, so this is an ideal strength, far above a real one. In our tests, other shaking and a finer k-mesh changed 15 strengths of six boundaries by a median 2%, but one by over 10% (Cu with Bi), and moved Cu's stresses before the peak by up to 9% of its strength, and Al's by about 5%. Merely rerunning an Ir boundary that rearranges changed its strength by up to 12%. Doubling the cell's narrow side lowered the strength of Mo's Σ5 (310) by 11%, and made the Σ3 (111) of Mo and W give way sooner too, but didn't change that of NiAl's Σ5 (310). A second code, our DFT code, with the unstretched cell's height and shear relaxed, gave seven r²SCAN strengths from 5% lower to 0.5% higher. This sort passed its lab check, of the sign of a guest's effect in metals, but with no margin. By the median of two or three boundaries, r²SCAN had the right sign for 36 of 37 pairs of guest and metal that mechanical tests find embrittled, and for 4 of 6 that they find strengthened. Three of those six changes are within 2% of zero, and it wrongly has Th weaken Ir by about 30%. Two more pairs had too few values. Most of the measurements are loose, and the strengths' sizes are unchecked."], "members": [{"member": "Σ3 (111)[1-10] symmetric tilt boundary, at 5.7 atoms per nm²", "note": "At its highest point in RPBE the fixed cell also bears a shear stress, of up to 17% of its strength, so grains that were free to slide might give another value. In r²SCAN, PBEsol and RPBE, the boundary with O has a step that didn't converge, so its highest stress is less sure. In r²SCAN, PBEsol and RPBE, the boundary with O had parted by its highest stress, with no bond left between the grains' own atoms, so that stress is what the guest's own bonds bear across the gap, and not what the intact boundary bore.", "r²SCAN": 35.4, "PBEsol": 35.0, "RPBE": 30.0}, {"member": "Σ7 (321)[-111] symmetric tilt boundary, at 2.7 atoms per nm²", "r²SCAN": 28.4, "PBEsol": 30.6, "RPBE": 24.4}, {"member": "Σ9 (114)[1-10] symmetric tilt boundary, at 4.7 atoms per nm²", "note": "In r²SCAN, PBEsol and RPBE, the boundary with O left its starting form before its highest stress, as neighbours slid by over 1 Å, so that is a rearranged structure's.", "r²SCAN": 27.7, "PBEsol": 29.5, "RPBE": 24.8}], "agreement": {"margin": 1.8, "all methods": {"on_each_member's_sign": {"agree": 3, "disagree": 0}, "on_each_pair's_order": {"agree": 2, "disagree": 0, "too_close_to_tell": 1}}, "PBEsol against r²SCAN": {"on_each_member's_sign": {"agree": 3, "disagree": 0}, "on_each_pair's_order": {"agree": 2, "disagree": 0, "too_close_to_tell": 1}, "mean_difference": 1.2, "mean_absolute_difference_as_percent_of_the_mean_size": 4.8, "mean_absolute_difference_in_changes_between_members_as_percent_of_their_mean_size": 33.8}, "RPBE against r²SCAN": {"on_each_member's_sign": {"agree": 3, "disagree": 0}, "on_each_pair's_order": {"agree": 2, "disagree": 0, "too_close_to_tell": 1}, "mean_difference": -4.1, "mean_absolute_difference_as_percent_of_the_mean_size": 13.4, "mean_absolute_difference_in_changes_between_members_as_percent_of_their_mean_size": 32.5}}}, {"quantity": "its change from that of the clean boundary, in per cent", "methods_and_checks": ["Plane-wave PAW DFT in VASP 6.6.1 (our patched build, which its runs name), at 0 K, without vibrations or spin–orbit coupling. A periodic bicrystal is stretched along its boundaries' normal, with its width held at the bulk's and no shear strain, and its atoms are relaxed at each step. The strength is the highest normal stress on that path. r²SCAN, PBEsol and RPBE each have a path of their own, on their own lattice and with their own random shaking. The cell is too small for a crack or a dislocation to start locally, so this is an ideal strength, far above a real one. In our tests, other shaking and a finer k-mesh changed 15 strengths of six boundaries by a median 2%, but one by over 10% (Cu with Bi), and moved Cu's stresses before the peak by up to 9% of its strength, and Al's by about 5%. Merely rerunning an Ir boundary that rearranges changed its strength by up to 12%. Doubling the cell's narrow side lowered the strength of Mo's Σ5 (310) by 11%, and made the Σ3 (111) of Mo and W give way sooner too, but didn't change that of NiAl's Σ5 (310). A second code, our DFT code, with the unstretched cell's height and shear relaxed, gave seven r²SCAN strengths from 5% lower to 0.5% higher. This sort passed its lab check, of the sign of a guest's effect in metals, but with no margin. By the median of two or three boundaries, r²SCAN had the right sign for 36 of 37 pairs of guest and metal that mechanical tests find embrittled, and for 4 of 6 that they find strengthened. Three of those six changes are within 2% of zero, and it wrongly has Th weaken Ir by about 30%. Two more pairs had too few values. Most of the measurements are loose, and the strengths' sizes are unchecked."], "members": [{"member": "Σ3 (111)[1-10] symmetric tilt boundary, at 5.7 atoms per nm²", "note": "At its highest point in RPBE the fixed cell also bears a shear stress, of up to 17% of its strength, so grains that were free to slide might give another value. In r²SCAN, PBEsol and RPBE, the boundary with O has a step that didn't converge, so its highest stress is less sure. In r²SCAN, PBEsol and RPBE, the boundary with O had parted by its highest stress, with no bond left between the grains' own atoms, so that stress is what the guest's own bonds bear across the gap, and not what the intact boundary bore.", "r²SCAN": -24.0, "PBEsol": -25.7, "RPBE": -29.0}, {"member": "Σ7 (321)[-111] symmetric tilt boundary, at 2.7 atoms per nm²", "r²SCAN": -13.9, "PBEsol": -7.4, "RPBE": -15.4}, {"member": "Σ9 (114)[1-10] symmetric tilt boundary, at 4.7 atoms per nm²", "note": "In r²SCAN, PBEsol and RPBE, the boundary with O left its starting form before its highest stress, as neighbours slid by over 1 Å, so that is a rearranged structure's.", "r²SCAN": -19.0, "PBEsol": -17.8, "RPBE": -20.4}], "agreement": {"margin": 10.0, "all methods": {"on_each_member's_sign": {"agree": 2, "disagree": 0, "too_close_to_tell": 1}, "on_each_pair's_order": {"agree": 1, "disagree": 0, "too_close_to_tell": 2}}, "PBEsol against r²SCAN": {"on_each_member's_sign": {"agree": 2, "disagree": 0, "too_close_to_tell": 1}, "on_each_pair's_order": {"agree": 1, "disagree": 0, "too_close_to_tell": 2}, "mean_difference": 2.0, "mean_absolute_difference_as_percent_of_the_mean_size": 16.5, "mean_absolute_difference_in_changes_between_members_as_percent_of_their_mean_size": null}, "RPBE against r²SCAN": {"on_each_member's_sign": {"agree": 3, "disagree": 0}, "on_each_pair's_order": {"agree": 1, "disagree": 0, "too_close_to_tell": 2}, "mean_difference": -2.63, "mean_absolute_difference_as_percent_of_the_mean_size": 13.9, "mean_absolute_difference_in_changes_between_members_as_percent_of_their_mean_size": null}}}]}